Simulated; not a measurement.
{"property": "how strain changes a point defect's energies", "host": "rock-salt MgO", "formula": "MgO", "defect": "Zn on a site of Mg", "symbol": "Zn_Mg", "method": "Plane-wave PAW DFT, in a supercell of 160 sites with one k-point away from Γ, Gaussian smearing of 0.01 eV and no symmetry, at 0 K and without vibrations, dispersion or spin–orbit coupling. Each charge starts from its own lowest site, structure and spin, which a search of many sites, rebonded shapes and random moves had found in r²SCAN and HSE06, without strain. HSE06 relaxed the atoms to 0.005 eV/Å without strain, and to 0.01 at each strain of the series. DD-r²SCAN and r²SCAN each moved the atoms again, without strain. Each method has its own lattice and elastic constants, and its cutoff's middle is 510 eV in HSE06, 570 eV in DD-r²SCAN and 570 eV in r²SCAN. DD-r²SCAN is a dielectric-dependent global hybrid on r²SCAN, whose 33.3% of exact exchange is the inverse of r²SCAN's optical permittivity. G₀W₀ gives only the slope of the host's gap, on r²SCAN's orbitals and lattice and among 6×6×6 k-points. Each relaxed cell was searched for lower electronic states, with an open shell's net spin held. A strained one starts from the unstrained structure and magnetic order, so another form may come lower under strain. Dipoles come from the stress less the perfect supercell's, averaged over the defect's own symmetry. Charged formation energies have Kumagai and Oba's correction, with r²SCAN's static permittivity and its slope in the strain. Their dipoles take the band edge's own slope, in place of the program's estimated offset.", "known_error": "Against measurements, and as a share of their mean size, HSE06 missed the volumes of 12 dopants in Si, Ge, GaAs and diamond by 20% on average, the pressure shifts of 16 levels in Si, Ge, GaAs and InP by 19%, and the traceless dipoles of 6 defects in Si and diamond by 26%, with every clear sign right. Most of those levels' shifts are largely the band's own. No other host was checked, and so no oxide or nitride.", "definitions": "Strain and stress are positive in tension. The conventional cell's a lies along x and its b in the plane of x and y, and tensors are listed as xx, yy, zz, yz, xz and xy. The elastic dipole is minus the formation energy's slope in the strain, with the atoms' chemical potentials fixed. The relaxation volume is that energy's slope in the pressure, where 1 Å³ is 6.24 meV/GPa. It's the crystal's change of volume at a fixed number of sites. An atom's listed neighbours are only its nearest, and may leave out bonds that are over about a tenth longer. A charged defect's values depend on where its electrons go, and have the Fermi level tied to the valence band's top unless they name the conduction band. Where a strain splits either edge, dipoles and slopes take its mean, while the series takes the highest valence state and the lowest conduction one. Under biaxial strain the crystal is a film on the named plane with a free face, and under uniaxial stress a bar along the named direction with free sides, both by linear elasticity. Planes or directions that are alike in HSE06 are listed apart where another method tells them apart. They may be alike only by chance. Otherwise that method's state has less symmetry, or a slight distortion was averaged away in HSE06, and then which of them is singled out is arbitrary. Slopes are for the printed orientation under each equivalent plane or direction. The series takes at each sign the one that lowers the energy most, as if the defect could turn. Each charge is oriented and turned by itself, so the difference of two charges' printed slopes needn't be a level's.", "notes": ["All the methods share a supercell and k-point that needn't have the host's symmetry. Where an unpaired electron has nearly equal orbitals to choose from, that can pick one or turn the dipole."], "host_crystal": {"space_group": "Fm-3m", "a_b_c_Å": {"HSE06": [4.202, 4.202, 4.202], "DD-r²SCAN": [4.166, 4.166, 4.166], "r²SCAN": [4.204, 4.204, 4.204]}, "volume_per_atom_Å3": {"HSE06": 9.27, "DD-r²SCAN": 9.04, "r²SCAN": 9.29}, "bulk_modulus_GPa": {"HSE06": 167, "DD-r²SCAN": 181, "r²SCAN": 167}, "elastic_constants_in_HSE06_GPa": {"C11": 306, "C12": 97, "C44": 155}, "band_gap_eV": {"HSE06": 6.55, "DD-r²SCAN": 8.94, "r²SCAN": 5.69}, "gap_under_pressure_meV_per_GPa": {"HSE06": 64.5, "DD-r²SCAN": 64.7, "r²SCAN": 61.2, "G₀W₀": 73.0}, "dipole_to_add_per_unit_charge_for_the_conduction_band_in_HSE06_eV": [10.8, 10.8, 10.8, 0.0, 0.0, 0.0]}, "states": [{"charge": 1, "net_spin_μB": 1, "structure_in_HSE06": {"point_group_within_0.04_Å": "4/mmm", "in_words": "One Zn has 6 O at 2.04 to 2.14 Å, and lies on a site of Mg, which in the perfect crystal has 6 neighbours at a mean 2.10 Å. The largest moments, in μB, are 0.19 on O, 0.19 on O, 0.17 on O and 0.17 on O.", "nearest_atoms_Å": ["Zn 0.00 0.00 0.00", "O 0.00 0.00 -2.04", "O 0.00 0.00 2.04", "O -2.04 0.00 0.00", "O 2.04 0.00 0.00", "O 0.00 2.14 0.00", "O 0.00 -2.14 0.00"]}, "Bader_charges_and_volumes_in_HSE06": "Zn +1.41 e and 8.0 Å³; the perfect host's Mg +1.74 e and 4.5 Å³; the perfect host's O -1.74 e and 14.1 Å³", "elastic_dipole_eV": {"HSE06": [0.3, 3.2, 0.3, 0.0, 0.0, 0.0], "DD-r²SCAN": [-0.2, 3.5, -0.2, 0.0, 0.0, 0.0], "r²SCAN": [1.4, 1.8, 0.1, 0.0, 0.5, 0.0]}, "relaxation_volume_Å3": {"HSE06": 1.2, "DD-r²SCAN": 0.9, "r²SCAN": 1.0}, "relaxation_volume_with_the_Fermi_level_at_the_conduction_band_Å3": {"HSE06": 11.5, "DD-r²SCAN": 11.3, "r²SCAN": 10.8}, "slopes_of_the_formation_energy": {"meV_per_%_of_biaxial_strain": {"(0 0 1)": {"HSE06": -33, "DD-r²SCAN": -34, "r²SCAN": -31}, "(0 1 0)": {"HSE06": 15, "DD-r²SCAN": 25, "r²SCAN": -4}, "(1 0 0)": {"HSE06": -33, "DD-r²SCAN": -34, "r²SCAN": -11}}, "meV_per_%_of_strain_under_uniaxial_stress": {"[1 1 0], [1 -1 0]": {"HSE06": -16, "DD-r²SCAN": -16, "r²SCAN": -15}, "[1 0 -1]": {"HSE06": 7, "DD-r²SCAN": 12, "r²SCAN": 3}, "[0 1 1], [0 1 -1]": {"HSE06": -16, "DD-r²SCAN": -16, "r²SCAN": -5}, "[1 0 1]": {"HSE06": 7, "DD-r²SCAN": 12, "r²SCAN": -7}}}}, {"charge": 0, "net_spin_μB": 0, "structure_in_HSE06": {"point_group_within_0.1_Å": "m-3m", "in_words": "One Zn has 6 O at 2.13 Å, and lies on a site of Mg, which in the perfect crystal has 6 neighbours at a mean 2.10 Å.", "nearest_atoms_Å": ["Zn 0.00 0.00 0.00", "O -2.13 0.00 0.00", "O 0.00 2.13 0.00", "O 0.00 0.00 -2.13", "O 0.00 0.00 2.13", "O 0.00 -2.13 0.00", "O 2.13 0.00 0.00"]}, "Bader_charges_and_volumes_in_HSE06": "Zn +1.31 e and 8.4 Å³", "elastic_dipole_eV": {"HSE06": [1.0, 1.0, 1.0, 0.0, 0.0, 0.0], "DD-r²SCAN": [1.0, 1.0, 1.0, 0.0, 0.0, 0.0], "r²SCAN": [0.9, 0.9, 0.9, 0.0, 0.0, 0.0]}, "relaxation_volume_Å3": {"HSE06": 1.0, "DD-r²SCAN": 0.9, "r²SCAN": 0.9}, "slopes_of_the_formation_energy": {"meV_per_%_of_biaxial_strain": {"(0 0 1), (0 1 0), (1 0 0)": {"HSE06": -14, "DD-r²SCAN": -14, "r²SCAN": -13}}, "meV_per_%_of_strain_under_uniaxial_stress": {"[1 1 0], [1 -1 0], [1 0 -1], [0 1 1], [1 0 1], [0 1 -1]": {"HSE06": -7, "DD-r²SCAN": -7, "r²SCAN": -6}}}}], "levels": [{"transition": "(+1/0)", "notes": ["In r²SCAN it lies outside the gap."], "above_the_valence_band_eV": {"HSE06": 0.08, "DD-r²SCAN": 0.8, "r²SCAN": -0.14}, "growth_of_its_distance_from_the_valence_band_meV_per_GPa": {"HSE06": -1, "DD-r²SCAN": 0, "r²SCAN": -1}, "growth_of_its_distance_from_the_conduction_band_meV_per_GPa": {"HSE06": 66, "DD-r²SCAN": 65, "r²SCAN": 62}}], "agreement_of_the_methods": "Each of the defect's volumes and slopes has 3 methods. Of the 12 that aren't close to zero, they differ on the sign of 2 (the biaxial slope for the charge +1 on (0 1 0) and the uniaxial slope for the charge +1 on [1 0 1]), and their range is a median 18% of the largest size.", "series_in_HSE06": {"hydrostatic_pressure": {"volume_change_%": [-1.5, 0.0, 1.5], "pressure_GPa": [2.59, 0.0, -2.42], "band_gap_eV": [6.718, 6.554, 6.395], "charge_+1": {"change_in_formation_energy_meV": [19, 0, -19], "the_same_at_the_conduction_band_meV": [182, 0, -178], "mean_distance_from_Zn_to_its_6_nearest_O_Å": [2.065, 2.074, 2.084]}, "charge_0": {"change_in_formation_energy_meV": [16, 0, -15], "mean_distance_from_Zn_to_its_6_nearest_O_Å": [2.116, 2.126, 2.137]}, "(+1/0)_above_the_valence_band_eV": [0.076, 0.078, 0.082]}, "biaxial_strain_on_(0 0 1)_unless_another_is_named": {"strain_%": [-2.0, -1.0, 0.0, 1.0, 2.0], "stress_GPa": [-7.76, -3.63, 0.0, 3.2, 6.02], "volume_change_per_unit_strain": 1.36, "band_gap_eV": [6.792, 6.671, 6.554, 6.392, 6.232], "rise_of_the_valence_top_beyond_its_mean_slope_meV": [51, 29, 0, 15, 28], "charge_+1": {"plane": ["(0 1 0)", "(0 1 0)", null, "(0 0 1)", "(0 0 1)"], "change_in_formation_energy_meV": [16, 12, 0, -19, -39], "the_same_at_the_conduction_band_meV": [254, 129, 0, -181, -361], "mean_distance_from_Zn_to_its_6_nearest_O_Å": [2.059, 2.066, 2.074, 2.083, 2.091]}, "charge_0": {"change_in_formation_energy_meV": [28, 14, 0, -14, -30], "mean_distance_from_Zn_to_its_6_nearest_O_Å": [2.109, 2.118, 2.126, 2.135, 2.145]}, "(+1/0)_above_the_valence_band_eV": [0.09, 0.08, 0.078, 0.083, 0.087]}, "uniaxial_stress_along_[1 1 0]_unless_another_is_named": {"strain_%": [-1.0, 0.0, 1.0], "stress_GPa": [-3.36, 0.0, 3.15], "volume_change_per_unit_strain": 0.65, "band_gap_eV": [6.59, 6.554, 6.438], "rise_of_the_valence_top_beyond_its_mean_slope_meV": [33, 0, 45], "charge_+1": {"direction": ["[1 0 -1]", null, "[1 1 0]"], "change_in_formation_energy_meV": [25, 0, 28], "the_same_at_the_conduction_band_meV": [60, 0, -88], "mean_distance_from_Zn_to_its_6_nearest_O_Å": [2.07, 2.074, 2.079]}, "charge_0": {"change_in_formation_energy_meV": [6, 0, -7], "mean_distance_from_Zn_to_its_6_nearest_O_Å": [2.122, 2.126, 2.131]}, "(+1/0)_above_the_valence_band_eV": [0.06, 0.078, 0.043]}}, "run_times": ["HSE06 relaxation and search for lower states of the perfect supercell, in the DFT code (160 atoms): 27 s on one H100.", "HSE06 relaxation and search for lower states, in the DFT code, 2 runs (160 atoms): 1,112 to 3,228 s each on 16 vCPUs (AMD EPYC 9755).", "HSE06 relaxations and searches for lower states under strain of the perfect supercell, in the DFT code (160 atoms): 40 s on one H100.", "HSE06 relaxations and searches for lower states under strain of the perfect supercell, in the DFT code, 4 runs (160 atoms): 38 to 82 s each on one H200.", "HSE06 relaxations and searches for lower states under strain, in the DFT code, 2 runs (160 atoms): 7,455 to 9,477 s each on 16 vCPUs (Intel Xeon).", "DD-r²SCAN relaxation and search for lower states of the perfect supercell, in the DFT code (160 atoms): 33 s on one H200.", "DD-r²SCAN relaxation and search for lower states, in the DFT code, 2 runs (160 atoms): 784 to 3,632 s each on 16 vCPUs (AMD EPYC, Intel Xeon).", "r²SCAN relaxation and search for lower states of the perfect supercell, in the DFT code (160 atoms): 104 s on 8 vCPUs (AMD EPYC).", "r²SCAN relaxation and search for lower states, in the DFT code, 2 runs (160 atoms): 196 to 646 s each on 8 vCPUs (Intel Xeon)."]}